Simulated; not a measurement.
{"formula": "Ti4Mn3Al", "space_group": "P4/mmm", "property": "plasma frequency and Fermi velocity", "method": {"name": "r²SCAN", "program": "The DFT code and BoltzTraP2 26.3.1", "known_error": "In our tests on 28 metals, its plasma frequencies missed the measured ones by 13% in the median and were mostly too high, most of all in the magnets Fe and FeSn, at 1.7 and 2.6 times the measured."}, "notes": ["BoltzTraP2 interpolated the bands from 432 irreducible k-points. The sums over the Fermi surface are at 300 K, without spin–orbit coupling. The plasma frequency is Drude's, unscreened. All electrons are taken to have one mean free path λ, which isn't calculated. Correlations that make electrons heavier are left out.", "These are the figures of the magnetic order that is given, and can change much with that order.", "The remaining notes are on the crystal's structure and ground state.", "r²SCAN can give a metal moments that are too large, or that the real one lacks, and can choose the wrong order."], "caution": "The crystal's structure or ground state is in some doubt; see the notes after the results.", "values": {"plasma_frequency_eV": 3.18, "rms_fermi_velocity_1e5_m_per_s": 3.36, "resistivity_times_mean_free_path_1e-16_ohm_m2": 17.8, "lowest_plasma_frequency_eV": 2.23, "highest_plasma_frequency_eV": 3.56, "resistivity_times_mean_free_path_along_best_axis_1e-16_ohm_m2": 13.8, "resistivity_times_mean_free_path_along_worst_axis_1e-16_ohm_m2": 43.3, "spin_polarisation_of_current_percent": -9}, "structure": {"cell": {"a": 3.043, "c": 12.296}, "sites": [["Ti", "2g", 0, 0, 0.1308], ["Ti", "2g", 0, 0, 0.359], ["Mn", "1c", 0.5, 0.5, 0], ["Mn", "2h", 0.5, 0.5, 0.25], ["Al", "1d", 0.5, 0.5, 0.5]], "relaxed_in": "r²SCAN", "starting_structure": "a guess, made by putting other elements into another crystal's structure, and relaxing or resizing it with learned potentials"}, "ground_state": {"method": "r²SCAN", "program": "dft", "energy_above_hull_meV_per_atom": 24, "magnetic_order": "ferrimagnetic", "kind_of_order_is_decided_in_this_method": false}, "notes_on_the_results": {"notes": ["The plasma frequency is 3.56 eV in the ab plane and 2.23 along c, with a root mean square of 3.18.", "The resistivity times λ is 13.8 × 10⁻¹⁶ Ω m² in the ab plane and 43.3 along c, with a harmonic mean of 17.8.", "The mean plasma frequency is 2.15 eV for the majority spin and 2.35 eV for the minority spin, which add in squares. In these sums the two spins have 0.12 and 0.36 states per eV and atom, with root-mean-square velocities of 4.51 and 2.87 × 10⁵ m/s. With one relaxation time, the current's spin polarisation is 9%, in favour of the minority spin.", "The remaining notes are on the crystal's structure and ground state.", "The magnetic order is undecided, since the lowest states are too close to rank with confidence."]}, "run_times": {"this_property": ["r²SCAN single point with band energies, 5 runs (8 atoms, 768 k-points, spin-polarised): from 14 s (bands at 84 k-points) to 19 s (bands at 320 k-points) on 16 vCPUs (AMD EPYC), summing to 82 s.", "BoltzTraP2, band interpolation and Boltzmann transport, 3 runs (8 atoms): from 7 s (15 bands, 84 irreducible k-points) to 9 s (16 bands, 180 irreducible k-points) on 4 vCPUs (Intel Xeon), summing to 23 s.", "Together these used 23 vCPU-minutes."]}}